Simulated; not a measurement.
{"material": "P4₂/mnm NiF₂(100) on R-3m KLuS₂(10-11)", "family": "junctions of semiconductors and insulators", "design": {"substrate": "KLuS2", "film": "NiF2", "fit": 1}, "method": "One abrupt interface between two stoichiometric slabs in vacuum, at 0 K, with the film strained to the substrate. Indices are on the axes of each space group's standard setting. Each crystal was relaxed beforehand in r²SCAN+rVV10 in VASP. The learned potential PET-MAD ranked its faces and endings, and with D3 chose the arrangement, and but for magnetic metals and some other magnets set the film's thinning and inner displacements and each slab's far face, which DFT holds as they are. r²SCAN+rVV10 in our DFT code (PAW, 480 eV, dipole correction) relaxed up to 6 Å on each side of the interface, and the same atoms of each slab alone, for up to three pairs of endings. The values are those of the pair with the highest work of separation less the cost of its two cuts, which is the potential's less what the bare slabs gain in DFT. Band edges are those of the unstrained bulk crystals in HSE06, plus any spin–orbit shift from r²SCAN in VASP, lined up by the atoms' potentials in each slab's middle, and followed to the interface along any field there.", "check_against_measurements": {"summary": "The valence offsets were compared with published measurements on 103 pairs, whatever face was measured, and the conduction offsets on 40, many of them derived from measured gaps. They were 0.91 and 0.93 eV off (root mean square). Half of the valence offsets were within 0.38 eV, but 19 missed by over 1 eV, and the worst by 3.9 eV. Sorted afterwards, those with a face that is said to be made neutral by a partly filled plane, or with a warning of a field, did no better than predicting no change, and those with a gap of over 6 eV were about 1.2 eV off. The work and the dipole are unchecked. About a fifth of the library was added after this comparison: most of its magnets, ordered alloys and semimetals, every crystal of over 24 atoms, and those with Pr, Nd or a noble gas.", "properties": {"valence offset": {"bar": "missed, with a mean error in a change of 0.92 eV, against a bar of 0.35 and 1.76 for predicting no change", "least_change_taken_as_resolved": "0.95 eV"}, "conduction offset": {"bar": "missed, with a mean error in a change of 0.70 eV, against a bar of 0.35 and 1.42 for predicting no change", "least_change_taken_as_resolved": "0.95 eV"}}}, "known_limit": "Where our DFT code holds a lanthanide's 4f shell in the core, it uses pslibrary's PAW files with an added f projector. That projector was set by agreement with VASP, so a repeat in VASP isn't wholly independent.", "warnings": ["HSE06 can miss a magnet's gap by over 1 eV. It makes those of iron(III)'s and chromium(III)'s oxides too wide, and those of manganese(II)'s compounds too narrow.", "The 4f electrons of Lu are held in the core, as for a trivalent atom, by pslibrary's PAW files with an added f projector that was set by agreement with VASP.", "Nothing tests how far the two crystals would react in time, or whether this interface could be grown. Other faces, endings or oxygen contents can give very different values."], "caution": "Some of these results are doubtful; see the notes after them.", "substrate": {"formula": "KLuS2", "space_group": "R-3m", "lattice_lengths_A": [3.928, 3.928, 21.756], "face": "(10-11)", "cells_in_the_ending": 2, "outer_planes_before_relaxing": "K, S₂ at 0.8 Å, Lu₂ at 1.7 Å, S₂ at 2.6 Å", "on_the_relaxed_bare_face": "each element's outermost atom lies at a depth of 0.0 Å for K, 0.9 Å for S and 2.0 Å for Lu", "hse06_gap_eV": 3.28, "r2scan_rvv10_gap_without_spin_orbit_coupling_eV": 2.74, "spin_orbit_coupling_included": true, "bare_ionisation_energy_eV": 4.97, "bare_electron_affinity_eV": 1.69}, "film": {"formula": "NiF2", "space_group": "P4_2/mnm", "lattice_lengths_A": [4.618, 4.618, 3.058], "face": "(100)", "cells_in_the_ending": 1, "outer_planes_before_relaxing": "F, Ni at 0.9 Å, F at 1.8 Å, F at 2.3 Å", "on_the_relaxed_bare_face": "each element's outermost atom lies at a depth of 0.0 Å for F and 1.0 Å for Ni", "space_group_note": "The group is that without the spins. The cell was relaxed in a magnetic order of lower symmetry.", "note": "The lattice lengths are the unstrained crystal's, and the bare levels the strained film's.", "hse06_gap_eV": 5.99, "r2scan_rvv10_gap_without_spin_orbit_coupling_eV": 3.04, "spin_orbit_coupling_included": false, "bare_ionisation_energy_eV": 9.47, "bare_electron_affinity_eV": 3.48}, "fit": "4 cells of NiF₂(100) on 2 of KLuS₂(10-11), with [012] along [01-1-1], in 57.7 Å² and 144 atoms; the film is strained by +3.0% and −0.9% in the plane and −1.1% along its normal", "values": {"valence_offset_eV": -2.86, "conduction_offset_eV": -0.16, "work_of_separation_J_per_m2": 0.99, "shortest_distance_across_A": 2.1, "interface_dipole_eV": 1.64, "alignment": "staggered (type II), with the lower conduction edge in NiF₂ and the higher valence edge in KLuS₂"}, "standard_errors": {}, "definitions": {"valence_offset_eV": "The film's valence edge less the substrate's.", "conduction_offset_eV": "The film's conduction edge less the substrate's.", "work_of_separation_J_per_m2": "The energy to part the interface into two relaxed slabs, with the film still strained.", "shortest_distance_across_A": "The shortest distance between an atom of the substrate and one of the film.", "interface_dipole_eV": "How far joining raises the film's levels against the substrate's, from where a common vacuum level puts them."}, "search": ["the learned potential PET-MAD, with D3's dispersion, relaxed 32 placings, and has a work of separation of 0.74 J/m² for this one", "KLuS₂(10-11) is made neutral by a partly filled outer plane, and ends, before relaxing and in 2 cells of its face, in K, S₂ at 0.8 Å, Lu₂ at 1.7 Å, S₂ at 2.6 Å", "NiF₂ ends, before relaxing and in one cell of its face, in F, Ni at 0.9 Å, F at 1.8 Å, F at 2.3 Å", "the potential has no spin, and was given Mg in place of Ni"], "other_endings": [], "bonding": "shortest distance across 2.10 Å (F–Lu, the film's atom first); contacts within 1.17 times their covalent radii and 0.7 Å of both atoms' shortest: F–Lu 3.5 per nm² at 2.10–2.20 Å, Ni–S 3.5 per nm² at 2.28–2.37 Å, F–K 6.9 per nm² at 2.34–3.00 Å, Ni–K 1.7 per nm² at 2.98 Å", "magnetism": ["bulk NiF₂ is antiferromagnetic, with 1.7 µB on Ni, which came lowest from 7 collinear starts in VASP's r²SCAN before it was relaxed, by 14 meV for each magnetic atom; longer and non-collinear orders weren't tried, and the real crystal's may differ", "in our DFT code's spheres, which differ from VASP's, its magnetic atoms nearest the interface have 1.6 to 1.7 µB on Ni, against 1.7 µB on Ni at the bare face; inside the slab they have 1.7 µB on Ni", "NiF₂'s cells are counted as magnetic ones, and its slab's moments needn't cancel", "with spins started as in the bulk, the joined cell has 0.0 µB, and its parts 0.0"], "moments_of_the_structures_atoms_bohr_magnetons": [0.0, 0.0, 0.0, 0.0, 0.0, 0.0, 0.0, 0.0, 0.0, 0.0, 0.0, 0.0, 0.0, 0.0, 0.0, 0.0, 0.0, 0.0, 0.0, 0.0, 0.0, 0.0, 0.0, 0.0, 0.0, 0.0, 0.0, 0.0, 0.0, 0.0, 0.0, 0.0, 0.0, 0.0, 0.0, 0.0, 0.0, 0.0, 0.0, 0.0, 0.0, 0.01, 0.0, 0.0, 0.0, 0.08, 0.05, 0.0, -0.09, -1.67, -0.02, 0.02, 1.7, 0.04, -0.04, -1.7, -0.04, 0.04, 1.7, 0.04, -0.04, -1.7, -0.03, 0.04, 1.7, 0.04, -0.03, -1.69, -0.02, 0.04, 1.6, 0.06, -0.09, -1.67, -0.02, 0.02, 1.7, 0.04, -0.04, -1.7, -0.04, 0.04, 1.7, 0.04, -0.04, -1.7, -0.04, 0.04, 1.7, 0.04, -0.04, -1.69, -0.04, 0.03, 1.66, 0.05, -0.09, -1.67, -0.02, 0.02, 1.7, 0.04, -0.04, -1.7, -0.04, 0.04, 1.7, 0.04, -0.04, -1.7, -0.04, 0.04, 1.7, 0.04, -0.04, -1.71, -0.05, 0.02, 1.65, 0.1, -0.09, -1.67, -0.02, 0.02, 1.7, 0.04, -0.04, -1.7, -0.04, 0.04, 1.7, 0.04, -0.04, -1.7, -0.04, 0.04, 1.7, 0.04, -0.03, -1.69, -0.02, 0.03, 1.64, 0.1], "structure": {"cell_A": [[-1.964, 7.34, 0.0], [-7.856, 0.0, 0.0], [0.0, 0.0, 51.84]], "symbols": "K S S Lu Lu S S K K S S Lu Lu S S K K S S Lu Lu S S K K S S Lu Lu S S K K S S Lu Lu S S K K S S Lu Lu S S K F Ni F F Ni F F Ni F F Ni F F Ni F F Ni F F Ni F F Ni F F Ni F F Ni F F Ni F F Ni F F Ni F F Ni F F Ni F F Ni F F Ni F F Ni F F Ni F F Ni F F Ni F F Ni F F Ni F F Ni F F Ni F F Ni F F Ni F F Ni F F Ni F F Ni F F Ni F F Ni F", "substrate_atoms": 48, "positions_from_the_learned_potential_A": [[-5.92, 4.39, 6.54], [-3.96, 6.55, 7.41], [-7.83, 6.63, 7.36], [-7.87, 0.52, 8.44], [-3.91, 0.58, 8.48], [-5.91, 2.35, 9.14], [-1.95, 2.3, 9.18], [-3.89, 4.63, 9.88], [-7.9, 4.65, 9.86], [-1.95, 6.96, 10.86], [-5.9, 6.96, 10.87], [-5.89, 1.32, 11.67], [-1.96, 1.31, 11.67], [-3.93, 2.91, 12.57], [-7.86, 2.91, 12.57], [-1.96, 5.24, 13.35], [-5.89, 5.24, 13.35], [-5.89, 0.22, 14.14], [-1.96, 0.22, 14.14], [-3.93, 1.83, 15.03], [-7.86, 1.83, 15.03], [-1.96, 3.44, 15.93], [-5.89, 3.44, 15.93], [-7.86, 5.76, 16.71], [-3.93, 5.76, 16.71], [-3.93, 0.75, 17.5], [-7.86, 0.75, 17.5], [-1.96, 2.36, 18.39], [-5.89, 2.36, 18.39], [-7.86, 3.97, 19.29], [-3.93, 3.97, 19.29], [-5.89, 6.29, 20.08], [-1.96, 6.29, 20.08], [-1.96, 1.27, 20.86], [-5.89, 1.27, 20.86], [-7.85, 2.87, 21.8], [-3.93, 2.89, 21.75], [-5.89, 4.5, 22.66], [-1.96, 4.52, 22.67], [-3.89, 6.77, 23.5], [-7.89, 6.78, 23.64], [-7.91, 1.77, 24.19], [-3.89, 1.77, 24.1], [-5.89, 3.28, 25.11], [-1.99, 3.42, 25.12], [-4.02, 4.94, 26.17], [-7.82, 4.72, 26.12], [-3.62, 0.16, 26.53], [-7.91, 3.89, 45.3], [-1.62, 4.35, 44.32], [-1.05, 2.58, 43.46], [-8.62, 5.39, 42.91], [-1.9, 1.54, 42.03], [-2.56, 3.19, 41.14], [-7.72, 4.11, 40.66], [-1.66, 4.3, 39.77], [-1.0, 2.65, 38.86], [-8.61, 5.41, 38.39], [-1.91, 1.54, 37.48], [-2.57, 3.19, 36.58], [-7.72, 4.11, 36.11], [-1.66, 4.3, 35.2], [-1.0, 2.65, 34.29], [-8.61, 5.41, 33.82], [-1.91, 1.54, 32.91], [-2.57, 3.17, 31.99], [-7.71, 4.16, 31.52], [-1.7, 4.3, 30.7], [-0.9, 2.75, 29.75], [-8.8, 5.4, 29.27], [-7.05, 5.19, 28.42], [-2.53, 2.56, 27.15], [-2.51, 5.72, 45.3], [-4.08, 6.18, 44.32], [-3.51, 4.42, 43.46], [-3.22, 7.23, 42.91], [-4.36, 3.38, 42.03], [-5.02, 5.03, 41.14], [-2.32, 5.94, 40.66], [-4.11, 6.13, 39.77], [-3.45, 4.49, 38.86], [-3.21, 7.24, 38.39], [-4.36, 3.38, 37.48], [-5.02, 5.03, 36.58], [-2.32, 5.94, 36.11], [-4.11, 6.13, 35.2], [-3.45, 4.49, 34.29], [-3.21, 7.24, 33.82], [-4.36, 3.38, 32.91], [-5.05, 4.99, 31.99], [-2.37, 5.92, 31.56], [-4.14, 6.05, 30.64], [-3.46, 4.41, 29.65], [-3.25, 7.16, 29.3], [-9.26, 7.14, 28.45], [-5.36, 2.25, 26.92], [-3.0, 0.22, 45.3], [-4.57, 0.68, 44.32], [-5.96, 6.25, 43.46], [-3.71, 1.72, 42.91], [-6.81, 5.22, 42.03], [-7.47, 6.86, 41.14], [-2.81, 0.44, 40.66], [-4.61, 0.63, 39.77], [-5.91, 6.32, 38.86], [-3.7, 1.74, 38.39], [-6.82, 5.22, 37.48], [-7.48, 6.86, 36.58], [-2.81, 0.44, 36.11], [-4.61, 0.63, 35.2], [-5.91, 6.32, 34.29], [-3.7, 1.74, 33.82], [-6.82, 5.22, 32.91], [-7.48, 6.84, 31.97], [-2.81, 0.41, 31.51], [-4.6, 0.61, 30.6], [-5.89, 6.25, 29.7], [-3.62, 1.66, 29.19], [-1.73, 1.57, 28.57], [-7.48, 6.99, 27.86], [-5.45, 2.05, 45.3], [-7.02, 2.51, 44.32], [-6.45, 0.75, 43.46], [-6.16, 3.56, 42.91], [-9.27, 7.05, 42.03], [-7.96, 1.36, 41.14], [-5.27, 2.27, 40.66], [-7.06, 2.46, 39.77], [-6.4, 0.82, 38.86], [-6.15, 3.57, 38.39], [-9.27, 7.05, 37.48], [-7.97, 1.36, 36.58], [-5.27, 2.27, 36.11], [-7.06, 2.46, 35.2], [-6.4, 0.82, 34.29], [-6.15, 3.57, 33.82], [-9.27, 7.05, 32.91], [-7.96, 1.39, 32.01], [-5.2, 2.29, 31.5], [-6.98, 2.55, 30.69], [-6.47, 0.89, 29.84], [-6.1, 3.63, 29.14], [-4.29, 3.32, 28.14], [-0.34, 1.06, 27.4]], "relaxed_positions_A": [[-5.92, 4.39, 6.54], [-3.96, 6.55, 7.41], [-7.83, 6.63, 7.36], [-7.87, 0.52, 8.44], [-3.91, 0.58, 8.48], [-5.91, 2.35, 9.14], [-1.95, 2.3, 9.18], [-3.89, 4.63, 9.88], [-7.9, 4.65, 9.86], [-1.95, 6.96, 10.86], [-5.9, 6.96, 10.87], [-5.89, 1.32, 11.67], [-1.96, 1.31, 11.67], [-3.93, 2.91, 12.57], [-7.86, 2.91, 12.57], [-1.96, 5.24, 13.35], [-5.89, 5.24, 13.35], [-5.89, 0.22, 14.14], [-1.96, 0.22, 14.14], [-3.93, 1.83, 15.03], [-7.86, 1.83, 15.03], [-1.96, 3.44, 15.93], [-5.89, 3.44, 15.93], [-7.86, 5.76, 16.71], [-3.93, 5.76, 16.71], [-3.93, 0.75, 17.5], [-7.86, 0.75, 17.5], [-1.96, 2.36, 18.39], [-5.89, 2.36, 18.39], [-7.86, 3.97, 19.29], [-3.93, 3.97, 19.29], [-5.89, 6.29, 20.08], [-1.96, 6.29, 20.08], [-1.96, 1.27, 20.86], [-5.89, 1.27, 20.86], [-7.86, 2.87, 21.76], [-3.94, 2.89, 21.72], [-5.9, 4.48, 22.69], [-1.97, 4.51, 22.7], [-3.9, 6.78, 23.51], [-7.9, 6.78, 23.65], [-7.93, 1.79, 24.21], [-3.89, 1.8, 24.12], [-5.91, 3.26, 25.13], [-1.99, 3.41, 25.11], [-4.08, 4.94, 26.29], [-7.84, 4.69, 26.2], [-3.62, 0.22, 26.56], [-7.9, 3.87, 45.3], [-1.62, 4.34, 44.32], [-1.05, 2.57, 43.46], [-8.61, 5.38, 42.91], [-1.9, 1.53, 42.02], [-2.56, 3.18, 41.14], [-7.72, 4.09, 40.66], [-1.65, 4.28, 39.76], [-0.99, 2.64, 38.86], [-8.6, 5.39, 38.39], [-1.9, 1.53, 37.48], [-2.56, 3.18, 36.57], [-7.72, 4.09, 36.1], [-1.65, 4.28, 35.19], [-0.99, 2.64, 34.29], [-8.6, 5.39, 33.82], [-1.9, 1.53, 32.91], [-2.57, 3.17, 32.01], [-7.72, 4.14, 31.53], [-1.69, 4.29, 30.65], [-0.92, 2.71, 29.74], [-8.67, 5.38, 29.3], [-6.97, 5.19, 28.25], [-2.52, 2.61, 27.09], [-2.5, 5.71, 45.3], [-4.07, 6.17, 44.32], [-3.5, 4.41, 43.46], [-3.21, 7.22, 42.91], [-4.35, 3.37, 42.02], [-5.01, 5.02, 41.14], [-2.32, 5.93, 40.66], [-4.11, 6.12, 39.76], [-3.45, 4.47, 38.86], [-3.2, 7.23, 38.39], [-4.36, 3.37, 37.48], [-5.02, 5.01, 36.57], [-2.32, 5.93, 36.1], [-4.11, 6.12, 35.19], [-3.45, 4.47, 34.29], [-3.2, 7.23, 33.82], [-4.36, 3.37, 32.91], [-5.04, 4.99, 32.0], [-2.37, 5.91, 31.57], [-4.15, 6.04, 30.62], [-3.43, 4.41, 29.63], [-3.23, 7.14, 29.3], [-9.28, 7.06, 28.44], [-5.36, 2.23, 26.87], [-2.99, 0.2, 45.3], [-4.56, 0.67, 44.32], [-5.96, 6.24, 43.46], [-3.7, 1.71, 42.91], [-6.81, 5.2, 42.02], [-7.47, 6.85, 41.14], [-2.81, 0.42, 40.66], [-4.6, 0.61, 39.76], [-5.9, 6.31, 38.86], [-3.69, 1.72, 38.39], [-6.81, 5.2, 37.48], [-7.47, 6.85, 36.57], [-2.81, 0.42, 36.1], [-4.6, 0.61, 35.19], [-5.9, 6.31, 34.29], [-3.69, 1.72, 33.82], [-6.81, 5.2, 32.91], [-7.47, 6.85, 32.0], [-2.81, 0.4, 31.52], [-4.59, 0.59, 30.59], [-5.9, 6.25, 29.68], [-3.66, 1.68, 29.18], [-1.78, 1.52, 28.51], [-7.5, 7.02, 27.78], [-5.45, 2.04, 45.3], [-7.02, 2.5, 44.32], [-6.45, 0.74, 43.46], [-6.16, 3.54, 42.91], [-9.26, 7.04, 42.02], [-7.96, 1.35, 41.14], [-5.26, 2.26, 40.66], [-7.06, 2.45, 39.76], [-6.4, 0.8, 38.86], [-6.15, 3.56, 38.39], [-9.27, 7.04, 37.48], [-7.96, 1.34, 36.57], [-5.26, 2.26, 36.1], [-7.06, 2.45, 35.19], [-6.4, 0.8, 34.29], [-6.15, 3.56, 33.82], [-9.27, 7.04, 32.91], [-7.95, 1.38, 32.01], [-5.21, 2.27, 31.5], [-6.99, 2.53, 30.62], [-6.45, 0.84, 29.82], [-6.1, 3.61, 29.11], [-4.31, 3.4, 28.07], [-0.27, 1.11, 27.41]], "largest_force_eV_per_A": 0.047}, "notes_on_the_results": {"warnings": ["KLuS₂'s bare levels, and so the dipole, are those of its partly filled plane, and may be far from a real surface's. So may the line-up, where the crystals hardly bond.", "The joined cell has rearranged, moving an atom of F in NiF₂ by 2.9 Å, and another search could end elsewhere.", "The crystals have begun to react or mix, and the values include that. These atoms have lost at least half of their shortest bonds to their own crystal, and are bonded to the other: 1 F of NiF₂ (from Ni to Lu)."]}, "run_times": ["structure search with the learned potential PET-MAD and D3 (144 atoms): 440 s on 16 vCPUs (AMD EPYC).", "r²SCAN+rVV10 potentials and edges of a bulk crystal in our DFT code (4 atoms): 3 s on 16 vCPUs (AMD EPYC).", "HSE06 band edges of a bulk crystal in our DFT code (4 atoms): 24 s on 16 vCPUs (AMD EPYC).", "r²SCAN+rVV10 potentials and edges of a bulk crystal in our DFT code (6 atoms): 6 s on 16 vCPUs (AMD EPYC).", "HSE06 band edges of a bulk crystal in our DFT code (6 atoms): 16 s on 16 vCPUs (Intel Xeon).", "r²SCAN+rVV10 relaxation of a slab in our DFT code, 2 runs (48 to 144 atoms): 67 to 1,374 s each on 16 vCPUs (AMD EPYC).", "r²SCAN+rVV10 single point of a slab in our DFT code (144 atoms): 741 s on 60 vCPUs (Intel Xeon).", "r²SCAN+rVV10 single point of a slab in our DFT code (48 atoms): 103 s on 16 vCPUs (AMD EPYC).", "r²SCAN+rVV10 relaxation of a slab in our DFT code (96 atoms): 169 s on 16 vCPUs (Intel Xeon).", "r²SCAN+rVV10 single point of a slab in our DFT code (96 atoms): 261 s on 16 vCPUs (AMD EPYC)."]}